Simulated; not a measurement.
{"material": "P4₂/mnm SnO₂(100) on P-3m1 ThCu₂P₂(10-11)", "family": "junctions of semiconductors and insulators", "design": {"substrate": "ThCu2P2", "film": "SnO2", "fit": 1}, "method": "One abrupt interface between two stoichiometric slabs in vacuum, at 0 K, with the film strained to the substrate. Indices are on the axes of each space group's standard setting. Each crystal was relaxed beforehand in r²SCAN+rVV10 in VASP. The learned potential PET-MAD ranked its faces and endings, and with D3 chose the arrangement, and but for magnetic metals and some other magnets set the film's thinning and inner displacements and each slab's far face, which DFT holds as they are. r²SCAN+rVV10 in our DFT code (PAW, 480 eV, dipole correction) relaxed up to 6 Å on each side of the interface, and the same atoms of each slab alone, for up to three pairs of endings. The values are those of the pair with the highest work of separation less the cost of its two cuts, which is the potential's less what the bare slabs gain in DFT. Band edges are those of the unstrained bulk crystals in HSE06, plus any spin–orbit shift from r²SCAN in VASP, lined up by the atoms' potentials in each slab's middle, and followed to the interface along any field there.", "check_against_measurements": {"summary": "The valence offsets were compared with published measurements on 103 pairs, whatever face was measured, and the conduction offsets on 40, many of them derived from measured gaps. They were 0.91 and 0.93 eV off (root mean square). Half of the valence offsets were within 0.38 eV, but 19 missed by over 1 eV, and the worst by 3.9 eV. Sorted afterwards, those with a face that is said to be made neutral by a partly filled plane, or with a warning of a field, did no better than predicting no change, and those with a gap of over 6 eV were about 1.2 eV off. The work and the dipole are unchecked. About a fifth of the library was added after this comparison: most of its magnets, ordered alloys and semimetals, every crystal of over 24 atoms, and those with Pr, Nd or a noble gas.", "properties": {"valence offset": {"bar": "missed, with a mean error in a change of 0.92 eV, against a bar of 0.35 and 1.76 for predicting no change", "least_change_taken_as_resolved": "0.95 eV"}, "conduction offset": {"bar": "missed, with a mean error in a change of 0.70 eV, against a bar of 0.35 and 1.42 for predicting no change", "least_change_taken_as_resolved": "0.95 eV"}}}, "warnings": ["Nothing tests how far the two crystals would react in time, or whether this interface could be grown. Other faces, endings or oxygen contents can give very different values."], "caution": "Some of these results are doubtful; see the notes after them.", "substrate": {"formula": "ThCu2P2", "space_group": "P-3m1", "lattice_lengths_A": [3.998, 3.998, 6.475], "face": "(10-11)", "cells_in_the_ending": 1, "outer_planes_before_relaxing": "Cu, ThP at 0.8 Å, P at 1.1 Å, Cu at 1.8 Å", "on_the_relaxed_bare_face": "each element's outermost atom lies at a depth of 0.0 Å for P, 0.1 Å for Cu and 0.2 Å for Th", "hse06_gap_eV": 0.35, "r2scan_rvv10_gap_without_spin_orbit_coupling_eV": 0.2, "spin_orbit_coupling_included": true, "bare_ionisation_energy_eV": 4.14, "bare_electron_affinity_eV": 3.79}, "film": {"formula": "SnO2", "space_group": "P4_2/mnm", "lattice_lengths_A": [4.752, 4.752, 3.205], "face": "(100)", "cells_in_the_ending": 1, "outer_planes_before_relaxing": "O, Sn at 0.9 Å, O at 1.8 Å, O at 2.4 Å", "on_the_relaxed_bare_face": "each element's outermost atom lies at a depth of 0.0 Å for O and 1.0 Å for Sn", "note": "The lattice lengths are the unstrained crystal's, and the bare levels the strained film's.", "hse06_gap_eV": 2.85, "r2scan_rvv10_gap_without_spin_orbit_coupling_eV": 1.75, "spin_orbit_coupling_included": true, "bare_ionisation_energy_eV": 9.39, "bare_electron_affinity_eV": 6.54}, "fit": "4 cells of SnO₂(100) on 2 of ThCu₂P₂(10-11), with [012] along [2-1-1-3], in 58.7 Å² and 176 atoms; the film is strained by +1.1% and −4.7% in the plane and +2.3% along its normal", "values": {"valence_offset_eV": -3.09, "conduction_offset_eV": -0.59, "work_of_separation_J_per_m2": 1.29, "shortest_distance_across_A": 2.04, "interface_dipole_eV": 2.16, "alignment": "a broken gap (type III), with the lower conduction edge in SnO₂ and the higher valence edge in ThCu₂P₂"}, "standard_errors": {"valence_offset_eV": 0.2, "conduction_offset_eV": 0.2, "interface_dipole_eV": 0.2}, "definitions": {"valence_offset_eV": "The film's valence edge less the substrate's.", "conduction_offset_eV": "The film's conduction edge less the substrate's.", "work_of_separation_J_per_m2": "The energy to part the interface into two relaxed slabs, with the film still strained.", "shortest_distance_across_A": "The shortest distance between an atom of the substrate and one of the film.", "interface_dipole_eV": "How far joining raises the film's levels against the substrate's, from where a common vacuum level puts them.", "standard_errors": "Rough allowances for tied endings, a field in a slab, charge in r²SCAN's bands or a semimetal's gap on the k-mesh. They aren't statistical, and leave out the method's own error."}, "search": ["the learned potential PET-MAD, with D3's dispersion, relaxed 32 placings, and has a work of separation of 1.64 J/m² for this one", "ThCu₂P₂ ends, before relaxing and in one cell of its face, in Cu, ThP at 0.8 Å, P at 1.1 Å, Cu at 1.8 Å", "SnO₂ ends, before relaxing and in one cell of its face, in O, Sn at 0.9 Å, O at 1.8 Å, O at 2.4 Å"], "other_endings": [], "bonding": "shortest distance across 2.04 Å (O–Cu, the film's atom first); contacts within 1.17 times their covalent radii and 0.7 Å of both atoms' shortest: O–Cu 1.7 per nm² at 2.04 Å, O–Th 5.1 per nm² at 2.04–2.57 Å, Sn–Cu 3.4 per nm² at 2.67 Å", "structure": {"cell_A": [[1.999, 7.343, 0.0], [-7.996, 0.0, 0.0], [0.0, 0.0, 57.6]], "symbols": "Cu P Th P Cu Cu P Th P Cu Cu P Th P Cu Cu P Th P Cu Cu P Th P Cu Cu P Th P Cu Cu P Th P Cu Cu P Th P Cu Cu P Th P Cu Cu P Th P Cu Cu P Th P Cu Cu P Th P Cu Cu P Th P Cu Cu P Th P Cu Cu P Th P Cu Cu P Th P Cu O Sn O O Sn O O Sn O O Sn O O Sn O O Sn O O Sn O O Sn O O Sn O O Sn O O Sn O O Sn O O Sn O O Sn O O Sn O O Sn O O Sn O O Sn O O Sn O O Sn O O Sn O O Sn O O Sn O O Sn O O Sn O O Sn O O Sn O O Sn O O Sn O O Sn O O Sn O O Sn O", "substrate_atoms": 80, "positions_from_the_learned_potential_A": [[-2.0, 0.14, 7.42], [-4.0, 1.21, 7.28], [-2.0, 3.19, 7.52], [-4.0, 5.23, 7.68], [-2.0, 6.33, 8.5], [-4.0, 1.77, 9.64], [-2.0, 2.85, 10.32], [-4.0, 4.92, 10.56], [-2.0, 6.98, 10.76], [-2.0, 0.72, 11.46], [-2.0, 3.35, 12.67], [-4.0, 4.44, 13.39], [-2.0, 6.52, 13.59], [-2.0, 1.26, 13.79], [-4.0, 2.35, 14.51], [-4.0, 4.99, 15.72], [-2.0, 6.07, 16.45], [-2.0, 0.81, 16.64], [-4.0, 2.89, 16.84], [-2.0, 3.98, 17.57], [-2.0, 6.62, 18.77], [-2.0, 0.36, 19.5], [-4.0, 2.45, 19.7], [-2.0, 4.53, 19.89], [-4.0, 5.61, 20.62], [-2.0, 0.91, 21.83], [-4.0, 2.0, 22.55], [-2.0, 4.08, 22.75], [-4.0, 6.16, 22.95], [-2.0, 7.25, 23.67], [-4.0, 2.52, 24.87], [-1.99, 3.6, 25.54], [-3.97, 5.7, 25.87], [-4.01, 0.43, 26.07], [-1.99, 1.45, 26.74], [-1.95, 3.96, 27.84], [-3.98, 4.96, 28.57], [-2.13, 7.18, 29.34], [-1.96, 1.9, 29.01], [-3.91, 2.89, 29.92], [-6.0, 0.14, 7.42], [-0.0, 1.21, 7.28], [-6.0, 3.19, 7.52], [-0.0, 5.23, 7.68], [-6.0, 6.33, 8.5], [0.0, 1.77, 9.64], [-6.0, 2.85, 10.32], [-0.0, 4.92, 10.56], [-6.0, 6.98, 10.76], [-6.0, 0.72, 11.46], [-6.0, 3.35, 12.67], [0.0, 4.44, 13.39], [-6.0, 6.52, 13.59], [-6.0, 1.26, 13.79], [0.0, 2.35, 14.51], [-0.0, 4.99, 15.72], [-6.0, 6.07, 16.45], [-6.0, 0.81, 16.64], [-0.0, 2.89, 16.84], [-6.0, 3.98, 17.57], [-6.0, 6.62, 18.77], [-6.0, 0.36, 19.5], [0.0, 2.45, 19.7], [-6.0, 4.53, 19.89], [0.0, 5.61, 20.62], [-6.0, 0.91, 21.83], [0.0, 2.0, 22.55], [-6.0, 4.08, 22.75], [-0.0, 6.16, 22.95], [-6.0, 7.25, 23.67], [0.01, 2.52, 24.87], [-6.0, 3.64, 25.52], [-0.02, 5.75, 25.8], [0.01, 0.41, 26.06], [-6.0, 1.5, 26.67], [-6.04, 4.12, 27.77], [-0.02, 5.17, 28.45], [-5.91, 7.13, 29.16], [-6.0, 2.14, 28.9], [0.01, 3.06, 29.52], [-1.04, 6.79, 50.32], [-2.67, 6.37, 49.27], [-4.11, 0.85, 48.43], [-1.81, 5.39, 47.7], [0.05, 5.5, 46.83], [-5.6, 0.13, 45.93], [-0.85, 6.56, 45.31], [-2.69, 6.41, 44.41], [-4.02, 0.74, 43.47], [-1.77, 5.33, 42.91], [0.06, 5.49, 41.97], [-5.61, 0.15, 41.04], [-0.86, 6.58, 40.47], [-2.69, 6.41, 39.54], [-4.02, 0.74, 38.61], [-1.77, 5.33, 38.04], [0.06, 5.49, 37.11], [-5.6, 0.15, 36.16], [-0.83, 6.59, 35.59], [-2.65, 6.38, 34.71], [-4.02, 0.72, 33.69], [-1.84, 5.26, 33.19], [-0.03, 5.54, 32.25], [-6.16, 0.05, 30.83], [-0.54, 1.28, 50.32], [-2.17, 0.87, 49.27], [-1.61, 2.68, 48.43], [0.69, 7.22, 47.7], [-5.44, 7.33, 46.83], [-3.1, 1.97, 45.93], [-0.35, 1.06, 45.31], [-2.19, 0.9, 44.41], [-1.52, 2.57, 43.47], [0.73, 7.16, 42.91], [-5.44, 7.33, 41.97], [-3.11, 1.99, 41.04], [-0.36, 1.07, 40.47], [-2.19, 0.9, 39.54], [-1.52, 2.57, 38.61], [0.73, 7.16, 38.04], [-5.44, 7.33, 37.11], [-3.13, 2.01, 36.15], [-0.33, 1.09, 35.55], [-2.2, 0.94, 34.7], [-1.53, 2.54, 33.65], [0.73, 7.18, 33.23], [-5.41, 7.25, 32.45], [-1.11, 6.78, 31.03], [-3.54, 4.95, 50.32], [-5.17, 4.54, 49.27], [-4.61, 6.36, 48.43], [-4.31, 3.55, 47.7], [-2.44, 3.66, 46.83], [-6.1, 5.64, 45.93], [-3.35, 4.73, 45.31], [-5.19, 4.57, 44.41], [-4.52, 6.24, 43.47], [-4.27, 3.49, 42.91], [-2.44, 3.66, 41.97], [-6.11, 5.66, 41.04], [-3.36, 4.74, 40.47], [-5.19, 4.57, 39.54], [-4.52, 6.24, 38.61], [-4.27, 3.49, 38.04], [-2.44, 3.66, 37.11], [-6.12, 5.67, 36.16], [-3.37, 4.75, 35.65], [-5.18, 4.54, 34.74], [-4.47, 6.22, 33.8], [-4.28, 3.54, 33.22], [-2.41, 3.6, 32.11], [1.63, 6.05, 31.11], [-6.04, 3.12, 50.32], [0.33, 2.7, 49.27], [0.88, 4.52, 48.43], [-6.81, 1.72, 47.7], [-4.94, 1.83, 46.83], [-0.6, 3.81, 45.93], [-5.85, 2.89, 45.31], [0.31, 2.74, 44.41], [0.98, 4.41, 43.47], [-6.76, 1.65, 42.91], [-4.94, 1.82, 41.97], [-0.61, 3.82, 41.04], [-5.86, 2.9, 40.47], [0.31, 2.74, 39.54], [0.98, 4.41, 38.61], [-6.76, 1.65, 38.04], [-4.94, 1.82, 37.11], [-0.64, 3.85, 36.13], [-5.9, 2.87, 35.59], [0.28, 2.79, 34.63], [1.01, 4.45, 33.7], [-6.78, 1.71, 33.03], [-4.9, 1.89, 32.21], [-0.54, 3.85, 31.3]], "relaxed_positions_A": [[-2.0, 0.14, 7.42], [-4.0, 1.21, 7.28], [-2.0, 3.19, 7.52], [-4.0, 5.23, 7.68], [-2.0, 6.33, 8.5], [-4.0, 1.77, 9.64], [-2.0, 2.85, 10.32], [-4.0, 4.92, 10.56], [-2.0, 6.98, 10.76], [-2.0, 0.72, 11.46], [-2.0, 3.35, 12.67], [-4.0, 4.44, 13.39], [-2.0, 6.52, 13.59], [-2.0, 1.26, 13.79], [-4.0, 2.35, 14.51], [-4.0, 4.99, 15.72], [-2.0, 6.07, 16.45], [-2.0, 0.81, 16.64], [-4.0, 2.89, 16.84], [-2.0, 3.98, 17.57], [-2.0, 6.62, 18.77], [-2.0, 0.36, 19.5], [-4.0, 2.45, 19.7], [-2.0, 4.53, 19.89], [-4.0, 5.61, 20.62], [-2.0, 0.91, 21.83], [-4.0, 2.0, 22.55], [-2.0, 4.08, 22.75], [-4.0, 6.16, 22.95], [-2.0, 7.25, 23.67], [-3.97, 2.49, 24.87], [-1.97, 3.57, 25.57], [-3.96, 5.68, 25.85], [-3.96, 0.42, 26.07], [-1.95, 1.47, 26.74], [-1.91, 3.98, 27.87], [-3.93, 4.97, 28.65], [-1.98, 7.18, 29.21], [-1.91, 1.91, 29.03], [-3.92, 2.93, 29.94], [-6.0, 0.14, 7.42], [-0.0, 1.21, 7.28], [-6.0, 3.19, 7.52], [-0.0, 5.23, 7.68], [-6.0, 6.33, 8.5], [0.0, 1.77, 9.64], [-6.0, 2.85, 10.32], [-0.0, 4.92, 10.56], [-6.0, 6.98, 10.76], [-6.0, 0.72, 11.46], [-6.0, 3.35, 12.67], [0.0, 4.44, 13.39], [-6.0, 6.52, 13.59], [-6.0, 1.26, 13.79], [0.0, 2.35, 14.51], [0.0, 4.99, 15.72], [-6.0, 6.07, 16.45], [-6.0, 0.81, 16.64], [0.0, 2.89, 16.84], [-6.0, 3.98, 17.57], [-6.0, 6.62, 18.77], [-6.0, 0.36, 19.5], [0.0, 2.45, 19.7], [-6.0, 4.53, 19.89], [0.0, 5.61, 20.62], [-6.0, 0.91, 21.83], [0.0, 2.0, 22.55], [-6.0, 4.08, 22.75], [0.0, 6.16, 22.95], [-6.0, 7.25, 23.67], [0.02, 2.48, 24.87], [-5.97, 3.59, 25.56], [0.03, 5.72, 25.78], [0.06, 0.42, 26.09], [-5.94, 1.51, 26.7], [-5.97, 4.1, 27.84], [0.05, 5.18, 28.49], [-5.84, 7.15, 29.18], [-5.96, 2.13, 28.96], [0.03, 3.1, 29.54], [-1.13, 6.79, 50.31], [-2.76, 6.38, 49.25], [-4.21, 0.85, 48.42], [-1.91, 5.39, 47.69], [-0.04, 5.5, 46.82], [-5.69, 0.14, 45.92], [-0.95, 6.57, 45.3], [-2.78, 6.41, 44.39], [-4.11, 0.74, 43.46], [-1.86, 5.33, 42.89], [-0.04, 5.5, 41.96], [-5.71, 0.16, 41.03], [-0.96, 6.58, 40.46], [-2.78, 6.41, 39.53], [-4.11, 0.74, 38.6], [-1.86, 5.33, 38.03], [-0.04, 5.5, 37.1], [-5.68, 0.14, 36.18], [-0.94, 6.6, 35.61], [-2.74, 6.38, 34.69], [-4.13, 0.72, 33.68], [-1.92, 5.25, 33.19], [-0.12, 5.57, 32.21], [-6.13, 0.16, 31.07], [-0.63, 1.29, 50.31], [-2.26, 0.87, 49.25], [-1.71, 2.69, 48.42], [0.59, 7.23, 47.69], [-5.54, 7.34, 46.82], [-3.19, 1.98, 45.92], [-0.45, 1.06, 45.3], [-2.28, 0.91, 44.39], [-1.61, 2.58, 43.46], [0.64, 7.17, 42.89], [-5.53, 7.33, 41.96], [-3.21, 1.99, 41.03], [-0.46, 1.07, 40.46], [-2.28, 0.91, 39.53], [-1.61, 2.58, 38.6], [0.64, 7.17, 38.03], [-5.53, 7.33, 37.1], [-3.22, 2.0, 36.17], [-0.44, 1.1, 35.57], [-2.31, 0.94, 34.68], [-1.63, 2.55, 33.67], [0.62, 7.18, 33.25], [-5.52, 7.29, 32.51], [-1.21, 6.83, 31.06], [-3.63, 4.96, 50.31], [-5.26, 4.54, 49.25], [-4.71, 6.36, 48.42], [-4.41, 3.56, 47.69], [-2.54, 3.67, 46.82], [-6.19, 5.65, 45.92], [-3.45, 4.73, 45.3], [-5.28, 4.58, 44.39], [-4.61, 6.25, 43.46], [-4.36, 3.49, 42.89], [-2.53, 3.66, 41.96], [-6.21, 5.66, 41.03], [-3.46, 4.75, 40.46], [-5.28, 4.58, 39.53], [-4.61, 6.25, 38.6], [-4.36, 3.49, 38.03], [-2.53, 3.66, 37.1], [-6.2, 5.65, 36.18], [-3.45, 4.74, 35.64], [-5.27, 4.51, 34.7], [-4.59, 6.22, 33.84], [-4.41, 3.5, 33.16], [-2.5, 3.6, 32.1], [1.59, 6.1, 31.13], [-6.13, 3.12, 50.31], [0.24, 2.71, 49.25], [0.79, 4.53, 48.42], [-6.9, 1.72, 47.69], [-5.04, 1.83, 46.82], [-0.69, 3.81, 45.92], [-5.94, 2.9, 45.3], [0.21, 2.74, 44.39], [0.89, 4.41, 43.46], [-6.86, 1.66, 42.89], [-5.03, 1.83, 41.96], [-0.71, 3.83, 41.03], [-5.96, 2.91, 40.46], [0.21, 2.74, 39.53], [0.89, 4.41, 38.6], [-6.86, 1.66, 38.03], [-5.03, 1.83, 37.1], [-0.72, 3.84, 36.15], [-6.0, 2.88, 35.62], [0.18, 2.8, 34.62], [0.9, 4.48, 33.73], [-6.86, 1.74, 33.09], [-5.02, 1.8, 32.1], [-0.58, 3.84, 31.34]], "largest_force_eV_per_A": 0.075}, "notes_on_the_results": {"warnings": ["In r²SCAN's narrower gaps the two crystals' bands overlap, so charge that passes between them may make the offsets too small.", "The joined cell has rearranged, moving an atom of O in SnO₂ by 2.5 Å, and another search could end elsewhere.", "The crystals have begun to react or mix, and the values include that. These atoms have lost at least half of their shortest bonds to their own crystal, and are bonded to the other: 1 O of SnO₂ (from Sn to Th)."]}, "run_times": ["structure search with the learned potential PET-MAD and D3 (176 atoms): 688 s on 16 vCPUs (AMD EPYC).", "r²SCAN+rVV10 potentials and edges of a bulk crystal in our DFT code, 2 runs (5 to 6 atoms): 6 to 8 s each on 16 vCPUs (AMD EPYC, Intel Xeon).", "HSE06 band edges of a bulk crystal in our DFT code, 2 runs (5 to 6 atoms): 5 to 13 s each on 16 vCPUs (AMD EPYC, Intel Xeon).", "r²SCAN+rVV10 relaxation of a slab in our DFT code, 3 runs (80 to 176 atoms): 92 to 540 s each on 16 vCPUs (Intel Xeon).", "r²SCAN+rVV10 single point of a slab in our DFT code, 3 runs (80 to 176 atoms): 90 to 1,463 s each on 16 vCPUs (Intel Xeon)."]}